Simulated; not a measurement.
{"reaction": "MoO2Br2 + (CH3)2NNH2 → MoO2(CH3N(CH3)NH)Br + HBr", "what": "Protolysis in the gas: the CH3N(CH3)NH of (CH3)2NNH2 takes the place of Br on Mo, and that leaves with its H.", "about": "One reaction of two uncharged molecules in the gas. The first is a precursor for atomic layer or chemical vapour deposition, a fragment of one or the product of its earlier exchanges, and the other a co-reactant, etchant, by-product or radical that it may meet. Such reactions run where doses overlap, and are only analogues of those on a surface. The reaction was listed by rule, so the same pair may react faster in another way, and its molecules may never have been made. Each is taken as a monomer, though some, such as BH3 and many of Al's, dimerise. Formulas show which atoms are joined, and no multiple bonds.", "method": {"program": "PySCF 2.15.1, in Gaussian basis sets with density fitting. Elements beyond Kr have scalar-relativistic core potentials, and lighter ones no relativity.", "search": "The learned potential OrbMol-v2 searched each molecule's shapes, conformers and spins. It sought the path from random guesses with the bonds half made, and by drawing the free molecules together, and followed each saddle down on both sides. Isomers of one complex are taken to interconvert freely.", "structures": "The lowest few forms of each molecule and the lowest path's saddles were relaxed in ωB97X-D3(BJ), in def2-TZVP with def2-SVP on C and H. So were that path's intermediates, and the reactants' complex and the deepest one where the potential binds them by over 34 kJ/mol, in one whole spin. That functional also gave the harmonic vibrations (by finite differences), the dipoles, the Mayer bond orders and the Hirshfeld charges, whose free atoms are spherical, spin-restricted Hartree–Fock ones.", "energies": "Single points on those structures in def2-TZVPD, with no counterpoise correction. ωB97M-V is the main method, and each molecule has the spin that is lowest in it. Open shells are unrestricted, and so is a singlet saddle, pair's complex or molecule with a partly filled d shell, where ωB97X-D3(BJ) finds that lower. Those states were tested for stability only in that functional, from which the others start. The d⁰ molecules of Cr, Ru and Os were tested too, unless a doubt says otherwise, but are taken as open shells only where all four functionals prefer that by 8 kJ/mol or more, since exact exchange favours it. Other singlet molecules are restricted and untested. r²SCAN has no exact exchange, and usually puts barriers too low. Spin–orbit coupling is left out, but for the levels of free O, OH and halogen atoms, which are from separate first-order PBE0 runs in our DFT code.", "CCSD(T)": "On restricted Hartree–Fock orbitals with a frozen core, in def2-TZVPP, plus MP2's change on going to def2-QZVPP. It isn't extrapolated to a complete basis. Transition metals' outer s and p shells, and the d shells of Ga to Br and In to I, are correlated in these valence bases with no counterpoise correction, which overbinds their saddles and complexes (by up to 26 kJ/mol, or 39%, in a few tests in MP2).", "thermal_terms": "Ideal gases at 1 bar, of rigid rotors with unscaled harmonic vibrations, each in one conformer. The entropy of modes under about 100 cm⁻¹ is damped by Grimme's formula. All the methods share these terms.", "rates": "Transition-state theory from the free reactants over each saddle, with Eckart's tunnelling. That is in series with their meeting, as hard spheres 5 Å across, and with the products' parting, by detailed balance with such a meeting (or for a single product, with its falling apart at kT/h). They're forward rates, in the limit of high pressure, with any complex in a steady state. An error of 10 kJ/mol changes one eightfold at 300 °C. The shared entropies' error can be tenfold too, and isn't in the spread."}, "known_errors": ["Against measurements on small molecules, ωB97M-V missed three of our five marks. Its reaction enthalpies are off by 7 kJ/mol on average (8%) in 27 cases with no transition metal, which passed, and by 20 (24%) in 14 with one, which missed. Its 16 rates of abstraction are off threefold on average, which passed. Its 12 other rates are off twentyfold, and their changes between like cases by 106%, which missed. The worst are its only two of transition metals: Ti(NMe2)4 with NH3 is ten million times too slow, for no known reason, and Fe(CO)4 with H2, which changes spin, 20,000 times too fast. Its 20 activation energies are off by 7 kJ/mol (42%), which missed. In that order CCSD(T), which lacks that Ti case, is off by 6%, 16%, elevenfold, eightfold and 21%. Four more cases have no calculated rate. Nearly all the rates are of silanes and germanes, and none is of Mo, W, Ru, Rh or Ir, nor of an exchange between centres, a silylation, an addition to an oxo or a transfer of O.", "In 47 random cases with a rate, most of them small, a separate search from other random starts gave one over ten times higher in 1 (2%), by 300,000 times, and over ten times lower in 2.", "DFT refines only the potential's lowest saddle for a stage, unless that fails. "], "molecules": {"MoO2Br2": {"spin": "singlet", "reacting_bonds": ["Mo–Br 2.38 Å, order 1.03"], "charges_e": ["Mo +0.83"], "dipole_D": 1.25, "symmetry_number": 2}, "(CH3)2NNH2": {"spin": "singlet", "reacting_bonds": ["H–N 1.01 Å, order 0.99"], "dipole_D": 1.7, "symmetry_number": 1}, "MoO2(CH3N(CH3)NH)Br": {"spin": "singlet", "reacting_bonds": ["Mo–N 2.01 Å, order 0.87; summed over that group's 2 donor atoms, 1.36"], "charges_e": ["Mo +0.81"], "dipole_D": 7.05, "symmetry_number": 1}, "HBr": {"spin": "singlet", "reacting_bonds": ["H–Br 1.42 Å, order 0.99"], "dipole_D": 0.95, "symmetry_number": 1}}, "reaction_enthalpy_at_298_K_kJ_mol": {"ωB97M-V": -4.9, "PW6B95-D3(BJ)": 2.7, "PBE0-D3(BJ)": 1.1, "r²SCAN-D4": 3.7, "CCSD(T)": -6.3, "range": "10.0 kJ/mol, of values near zero", "signs": "differ"}, "of_which_zero_point_kJ_mol": -11.4, "reaction_entropy_at_298_K_J_mol_K": -32.4, "ωB97M-V_reaction_free_energy_at_1_bar_kJ_mol": {"100 °C": 7.3, "200 °C": 10.6, "300 °C": 13.6, "400 °C": 16.6}, "paths": [{"whole_spin": "singlet", "tries": 128, "path": "The lowest found. A lower one may exist.", "stages": [{"saddle_between": "the reactants' complex and the products' complex, by descents in DFT", "imaginary_mode_cm-1": "67i", "enthalpy_over_the_free_reactants_at_298_K_kJ_mol": {"ωB97M-V": 5.5, "PW6B95-D3(BJ)": 10.2, "PBE0-D3(BJ)": -1.9, "r²SCAN-D4": -1.6, "range": "12.1 kJ/mol, of values near zero", "signs": "too near zero to tell"}, "of_which_zero_point_kJ_mol": -1.9, "entropy_at_298_K_J_mol_K": -196.3, "parting": ["Mo–Br 3.73 Å, order 0.11", "H–N 1.15 Å, order 0.58"], "forming": ["Mo–N 2.11 Å, order 0.59; summed over that group's 2 donor atoms, 1.01", "H–Br 1.84 Å, order 0.50"], "charge_on_the_first_reactants_atoms_e": -0.43, "structure_Å": "Mo 0.00 0.00 0.00; Br -0.74 1.78 -1.45; Br -2.44 -1.82 -2.16; O 1.37 0.57 0.76; O -1.18 -0.36 1.12; C -0.04 -3.16 -0.01; H -1.10 -2.94 -0.18; H 0.14 -3.38 1.04; H 0.26 -4.00 -0.65; N 0.76 -1.97 -0.35; C 2.21 -2.18 -0.20; H 2.54 -3.00 -0.86; H 2.75 -1.25 -0.44; H 2.41 -2.44 0.85; N 0.41 -1.33 -1.59; H 1.17 -1.29 -2.26; H -0.62 -1.65 -1.98"}], "lowest_complexes_found": [{"what": "the reactants' complex", "enthalpy_over_the_free_reactants_at_298_K_kJ_mol": {"ωB97M-V": -83.9, "PW6B95-D3(BJ)": -79.6, "PBE0-D3(BJ)": -80.9, "r²SCAN-D4": -82.0, "range": "4.3 kJ/mol, 5% of their mean size", "signs": "agree"}, "entropy_at_298_K_J_mol_K": -188.9, "parting": ["Mo–Br 2.49 Å, order 0.90", "H–N 1.02 Å, order 0.97"], "forming": ["Mo–N 2.32 Å, order 0.45; summed over that group's 2 donor atoms, 0.48", "H–Br 2.58 Å, order 0.04"], "charge_on_the_first_reactants_atoms_e": -0.24}]}], "rates": {"°C": [100, 200, 300, 400], "log10_rate_constant_cm3_per_molecule_and_s": {"ωB97M-V": [-17.5, -17.2, -16.9, -16.8], "PW6B95-D3(BJ)": [-18.1, -17.7, -17.4, -17.1], "PBE0-D3(BJ)": [-16.4, -16.4, -16.3, -16.2], "r²SCAN-D4": [-16.5, -16.4, -16.3, -16.2], "range": [1.7, 1.3, 1.1, 0.9]}, "ωB97M-V_log10_chance_per_collision": [-8.0, -7.7, -7.5, -7.4], "ωB97M-V_limited_at_300_°C_by": "a saddle", "ωB97M-V_tunnelling_factor_at_the_highest_saddle": [1.0, 1.0, 1.0, 1.0]}, "run_times": ["search over shapes, conformers and spins, with the learned potential OrbMol-v2, 4 runs (2 to 15 atoms): 14 to 32 s each on 4 vCPUs (AMD EPYC, Intel Xeon).", "ωB97X-D3(BJ) relaxations and vibrations, and single points in four functionals, in PySCF, 2 runs (5 to 15 atoms): 280 to 1,812 s each on 8 vCPUs (AMD EPYC).", "ωB97X-D3(BJ) relaxations and vibrations, and single points in four functionals, in PySCF, 2 runs (2 to 12 atoms): 10 to 291 s each on 4 vCPUs (AMD EPYC).", "search for a reaction's path, with the learned potential OrbMol-v2, 2 runs (17 atoms): 291 to 429 s each on 16 vCPUs (AMD EPYC, Intel Xeon).", "ωB97X-D3(BJ) saddle search and vibrations, and single points in four functionals, in PySCF (17 atoms): 2,661 s on 16 vCPUs (AMD EPYC).", "ωB97X-D3(BJ) relaxation of a complex, its vibrations, and single points in four functionals, in PySCF (17 atoms): 1,956 s on 16 vCPUs (AMD EPYC).", "CCSD(T) in a triple-zeta basis, and MP2 in that and a quadruple-zeta one, in PySCF, 2 runs (5 to 12 atoms): 357 to 796 s each on 8 vCPUs (AMD EPYC).", "CCSD(T) in a triple-zeta basis, and MP2 in that and a quadruple-zeta one, in PySCF (15 atoms): 2,895 s on 32 vCPUs (AMD EPYC).", "CCSD(T) in a triple-zeta basis, and MP2 in that and a quadruple-zeta one, in PySCF (2 atoms): 6 s on 4 vCPUs (AMD EPYC)."]}